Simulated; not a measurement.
{"formula": "Ra2PdO3", "space_group": "Immm", "property": "Bader charges", "method": {"name": "r²SCAN, with Bader's analysis of the density", "program": "our DFT code", "known_error": "In our tests on over 100 crystals, our DFT code's and VASP's mean charges of an element differed by 0.01 e in the median, and by about 0.3 e at most, in perchlorates, where our DFT code's match a calculation with all the electrons."}, "notes": ["Sites are numbered by element in the order of the structure's list, and are given only where an element's atoms differ by 0.05 e or more.", "A Bader charge is not an oxidation state: in a salt it's usually smaller, and in an alloy it also counts how the atoms share the space.", "Our own script averages the atoms' charges, and gives any maximum of the density on a bond between two like atoms of a non-metal or metalloid to those atoms.", "The values leave out spin–orbit coupling.", "The remaining notes are on the crystal's structure and ground state.", "Nearly all the compounds of Ra from which the hull is built are copies of like elements' compounds, so a missing competing phase is likelier than usual."], "caution": "The crystal's structure or ground state is in some doubt; see the notes after the results.", "structure": {"cell": {"a": 4.002, "b": 4.154, "c": 13.623}, "sites": [["Ra", "4i", 0, 0, 0.3554], ["Pd", "2a", 0, 0, 0], ["O", "2d", 0.5, 0, 0.5], ["O", "4i", 0, 0, 0.1515]], "relaxed_in": "r²SCAN", "starting_structure": "a guess, made by putting other elements into another crystal's structure, with its cell estimated from like compounds, by learned potentials and a fit to DFT's volumes"}, "values": {"mean_charges_e": {"Ra": 1.55, "Pd": 0.7, "O": -1.27}, "charges_of_unlike_sites_e": {"O1": -1.21, "O2": -1.3}, "mean_basin_volumes_Å3": {"Ra": 26.9, "Pd": 17.6, "O": 14.0}}, "ground_state": {"method": "r²SCAN", "program": "our DFT code", "energy_above_hull_meV_per_atom": 0, "magnetic_order": "none"}, "notes_on_the_results": {"notes": ["The remaining notes are on the crystal's structure and ground state.", "In r²SCAN, a gap as narrow as this crystal's is often half the real one, or less."]}, "run_times": {"this_property": ["Our DFT code, r²SCAN single point with Bader charges (6 atoms, 336 k-points): 19 s on 4 vCPUs (Intel Xeon)."]}}